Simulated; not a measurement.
{"formula": "Fr2PtSe2", "space_group": "Immm", "property": "effective masses", "method": {"name": "r²SCAN+rVV10 without spin–orbit coupling or phonons, as the bare bands' conductivity masses, averaged over each edge's carriers at 300 K", "program": "The DFT code and BoltzTraP2 26.3.1", "known_error": "In our tests against HSE06 with spin–orbit coupling, r²SCAN's mean masses were 8% off for the electrons of 12 semiconductors and 13% off for the holes of nine, which were mostly too light."}, "notes": ["A carrier's mass is the harmonic mean over directions.", "The distance to the next band is the least at one k-point, among the states within 0.1 eV of the edge.", "Coordinates of k are in the reciprocal axes of the conventional cell.", "The remaining notes are on the crystal's structure and ground state.", "Nearly all the compounds of Fr from which the hull is built are copies of like elements' compounds, so a missing competing phase is likelier than usual.", "The gap in r²SCAN+rVV10 is typically 20 to 30% too narrow, by our tests."], "values": {"electron_mass_mₑ": 0.95, "electron_masses_by_direction_mₑ": {"along a": 0.6, "along b": 0.93, "along c": 2.3}, "electron_density_of_states_mass_mₑ": 2.6, "effective_density_of_conduction_states_at_300_K_per_cm3": 1.1e+20, "conduction_bottom_at": "near k = (0.27, 0.49, 0.01)", "distance_to_the_next_conduction_band_eV": 1.55, "hole_mass_mₑ": 0.9, "hole_masses_by_direction_mₑ": {"along b": 0.72, "along a": 0.9, "along c": 1.2}, "hole_density_of_states_mass_mₑ": 0.88, "effective_density_of_valence_states_at_300_K_per_cm3": 2.1e+19, "valence_top_at": "Γ", "distance_to_the_next_valence_band_eV": 0.85}, "structure": {"cell": {"a": 3.856, "b": 7.837, "c": 10.865}, "sites": [["Fr", "4i", 0, 0, 0.3047], ["Pt", "2b", 0, 0.5, 0.5], ["Se", "4g", 0, 0.2041, 0]], "relaxed_in": "r²SCAN+rVV10", "starting_structure": "a guess, made by putting other elements into another crystal's structure, with its cell estimated from like compounds, by learned potentials and a fit to DFT's volumes"}, "ground_state": {"method": "r²SCAN+rVV10", "program": "dft", "energy_above_hull_meV_per_atom": 0, "magnetic_order": "none"}, "run_times": {"this_property": ["r²SCAN+rVV10 single point with band energies, 3 runs (5 atoms, 72 k-points): from 25 s (bands at 1 k-point) to 45 s (bands at 112 k-points) on 4 vCPUs (Intel Xeon), summing to 98 s.", "r²SCAN+rVV10 single point with band energies, 4 runs (5 atoms, 72 k-points): from 15 s (bands at 284 k-points) to 25 s (bands at 320 k-points) on 16 vCPUs, summing to 81 s.", "BoltzTraP2, band interpolation and Boltzmann transport (5 atoms, 2 bands, 679 irreducible k-points): 21 s on 4 vCPUs (AMD EPYC).", "Together these used 30 vCPU-minutes."]}}